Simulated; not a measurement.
{"series": "Pairs of a vacancy of As with a defect on a site of Ga in In0.5Ga0.5As ordered in (001) planes, at the charge +2", "what_changes": "the partner", "about": "These values are gathered from the members' own records, and the series may have further members that aren't given here. A pair of members is compared in the methods that have both. The methods disagree on it if two put it in opposite orders, each by more than any stated margin, and it's otherwise too close to tell if one is within that margin. Signs are counted likewise. A percentage is null where the mean size is within the margin. Agreement between methods doesn't show that they're right.", "quantities": [{"quantity": "the relaxation volume with the Fermi level tied to the conduction band's edge, in Å³", "methods_and_checks": ["Plane-wave PAW DFT, from supercells' stresses, with each method on its own lattice. Against measurements, and as a share of their mean size, HSE06 missed the volumes of 12 dopants in Si, Ge, GaAs and diamond by 20% on average, the pressure shifts of 16 levels in Si, Ge, GaAs and InP by 19%, and the traceless dipoles of 6 defects in Si and diamond by 26%, with every clear sign right. Most of those levels' shifts are largely the band's own. No other host was checked, and so no oxide or nitride."], "members": [{"member": "Be on a site of Ga", "HSE06": 46.1, "DD-r²SCAN": 44.3, "r²SCAN": 43.3}, {"member": "Zn on a site of Ga", "HSE06": 57.4, "DD-r²SCAN": 54.4, "r²SCAN": 53.5}], "agreement": {"margin": 0.7, "all methods": {"on_each_member's_sign": {"agree": 2, "disagree": 0}, "on_each_pair's_order": {"agree": 1, "disagree": 0}}, "DD-r²SCAN against HSE06": {"on_each_member's_sign": {"agree": 2, "disagree": 0}, "on_each_pair's_order": {"agree": 1, "disagree": 0}, "mean_difference": -2.4, "mean_absolute_difference_as_percent_of_the_mean_size": 4.6, "mean_absolute_difference_in_changes_between_members_as_percent_of_their_mean_size": 10.6}, "r²SCAN against HSE06": {"on_each_member's_sign": {"agree": 2, "disagree": 0}, "on_each_pair's_order": {"agree": 1, "disagree": 0}, "mean_difference": -3.35, "mean_absolute_difference_as_percent_of_the_mean_size": 6.5, "mean_absolute_difference_in_changes_between_members_as_percent_of_their_mean_size": 9.7}}}]}